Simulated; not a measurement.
{"series": "Selective deposition: Ru(EtCp)(NC₄H₄) [(ethylcyclopentadienyl)(pyrrolyl)ruthenium] on a layer of Hacac [acetylacetone (enol)] on each surface", "what_changes": "the surface", "about": "These values are gathered from the members' own records, and the series may have further members that aren't given here. A pair of members is compared in the methods that have both. The methods disagree on it if two put it in opposite orders, each by more than any stated margin, and it's otherwise too close to tell if one is within that margin. Signs are counted likewise. A percentage is null where the mean size is within the margin. Agreement between methods doesn't show that they're right.", "quantities": [{"quantity": "the whole precursor's adsorption energy on the full layer, in eV", "methods_and_checks": ["Plane-wave PAW DFT on slabs in the DFT code. Learned potentials proposed the structures, r²SCAN+rVV10 converged them, and any other method is a single point on those. Energies have no zero-point terms. Each member has the fastest of its searched reactions, by transition-state theory at 250 °C and 10 Pa, so the sort can change along the series. A product can fall back until its by-product leaves, or until a further step uses it up, which is assumed to take a second. An H atom that splits off an arriving molecule on a metal is assumed not to return. The layer is one packing in a small periodic cell, on an ideal slab, and a missing molecule repeats in every cell. A real layer has a range of gaps, and boundaries and dirt, and can spread aside to make room. A co-reactant can also change it, as by hydrolysing a silane's remaining ligands. So these numbers don't say whether a real film grows. No barrier in a layer has been checked against a measurement. Forty cases on layers were searched again, from another seed and with twice the effort. In r²SCAN+rVV10, 76 bound states moved by 0.06 eV on average (5% of the binding), and three were lower by 0.2 to 0.9 eV. 126 reactions' tops moved by 0.15 eV (13% of their mean distance from the gas's level): 12 were lower by 0.2 to 1.3 eV, and 14 higher by 0.2 to 1.0. So the fastest rate at 250 °C moved over a hundredfold on 17 of 75 faces. Both searches share their potentials and their rules for sites, and can miss the same path. These are calculated steps on ideal slabs, and no forecast of whether or where a film grows, even where the methods agree. A rule that we built on such steps called 22 of 50 published cases of selective deposition rightly (44%), where always saying “no selectivity” gets 25."], "members": [{"member": "bare TiN(100)", "r²SCAN+rVV10": -0.58, "rev-vdW-DF2": -0.5, "optB88-vdW": -0.73}]}, {"quantity": "the energy of the fastest reaction's top on the full layer, from the reactants, in eV"}, {"quantity": "the whole precursor's adsorption energy on the layer with one molecule missing, in eV", "methods_and_checks": ["Plane-wave PAW DFT on slabs in the DFT code. Learned potentials proposed the structures, r²SCAN+rVV10 converged them, and any other method is a single point on those. Energies have no zero-point terms. Each member has the fastest of its searched reactions, by transition-state theory at 250 °C and 10 Pa, so the sort can change along the series. A product can fall back until its by-product leaves, or until a further step uses it up, which is assumed to take a second. An H atom that splits off an arriving molecule on a metal is assumed not to return. The layer is one packing in a small periodic cell, on an ideal slab, and a missing molecule repeats in every cell. A real layer has a range of gaps, and boundaries and dirt, and can spread aside to make room. A co-reactant can also change it, as by hydrolysing a silane's remaining ligands. So these numbers don't say whether a real film grows. No barrier in a layer has been checked against a measurement. Forty cases on layers were searched again, from another seed and with twice the effort. In r²SCAN+rVV10, 76 bound states moved by 0.06 eV on average (5% of the binding), and three were lower by 0.2 to 0.9 eV. 126 reactions' tops moved by 0.15 eV (13% of their mean distance from the gas's level): 12 were lower by 0.2 to 1.3 eV, and 14 higher by 0.2 to 1.0. So the fastest rate at 250 °C moved over a hundredfold on 17 of 75 faces. Both searches share their potentials and their rules for sites, and can miss the same path. These are calculated steps on ideal slabs, and no forecast of whether or where a film grows, even where the methods agree. A rule that we built on such steps called 22 of 50 published cases of selective deposition rightly (44%), where always saying “no selectivity” gets 25."], "members": [{"member": "bare TiN(100)", "r²SCAN+rVV10": -0.69, "rev-vdW-DF2": -0.58, "optB88-vdW": -0.84}]}, {"quantity": "the energy of the fastest reaction's top on the layer with one molecule missing, from the reactants, in eV"}]}